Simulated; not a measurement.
{"reaction": "Cu(iPr-amd) + AlH3 → CuH + AlH2(iPr-amd)", "what": "Exchange of ligands in the gas: iPr-amd on Cu changes places with H on the Al of AlH3.", "abbreviations": {"iPr-amd": "N,N'-diisopropylacetamidinate, C8H17N2"}, "about": "One reaction of two uncharged molecules in the gas. The first is a precursor for atomic layer or chemical vapour deposition, a fragment of one or the product of its earlier exchanges, and the other a co-reactant, etchant, by-product or radical that it may meet. Such reactions run where doses overlap, and are only analogues of those on a surface. The reaction was listed by rule, so the same pair may react faster in another way, and its molecules may never have been made. Each is taken as a monomer, though some, such as BH3 and many of Al's, dimerise. Formulas show which atoms are joined, and no multiple bonds.", "method": {"program": "PySCF 2.15.1, in Gaussian basis sets with density fitting. Elements beyond Kr have scalar-relativistic core potentials, and lighter ones no relativity.", "search": "The learned potential OrbMol-v2 searched each molecule's shapes, conformers and spins. It sought the path from random guesses with the bonds half made, and by drawing the free molecules together, and followed each saddle down on both sides. Isomers of one complex are taken to interconvert freely.", "structures": "The lowest few forms of each molecule and the lowest path's saddles were relaxed in ωB97X-D3(BJ), in def2-TZVP with def2-SVP on C and H. So were that path's intermediates, and the reactants' complex and the deepest one where the potential binds them by over 34 kJ/mol, in one whole spin. That functional also gave the harmonic vibrations (by finite differences), the dipoles, the Mayer bond orders and the Hirshfeld charges, whose free atoms are spherical, spin-restricted Hartree–Fock ones.", "energies": "Single points on those structures in def2-TZVPD, with no counterpoise correction. ωB97M-V is the main method, and each molecule has the spin that is lowest in it. Open shells are unrestricted, and so is a singlet saddle, pair's complex or molecule with a partly filled d shell, where ωB97X-D3(BJ) finds that lower. Those states were tested for stability only in that functional, from which the others start. The d⁰ molecules of Cr, Ru and Os were tested too, unless a doubt says otherwise, but are taken as open shells only where all four functionals prefer that by 8 kJ/mol or more, since exact exchange favours it. Other singlet molecules are restricted and untested. r²SCAN has no exact exchange, and usually puts barriers too low. Spin–orbit coupling is left out, but for the levels of free O, OH and halogen atoms, which are from separate first-order PBE0 runs in our DFT code.", "thermal_terms": "Ideal gases at 1 bar, of rigid rotors with unscaled harmonic vibrations, each in one conformer. The entropy of modes under about 100 cm⁻¹ is damped by Grimme's formula. All the methods share these terms.", "rates": "Transition-state theory from the free reactants over each saddle, with Eckart's tunnelling. That is in series with their meeting, as hard spheres 5 Å across, and with the products' parting, by detailed balance with such a meeting (or for a single product, with its falling apart at kT/h). They're forward rates, in the limit of high pressure, with any complex in a steady state. An error of 10 kJ/mol changes one eightfold at 300 °C. The shared entropies' error can be tenfold too, and isn't in the spread."}, "known_errors": ["Against measurements on small molecules, ωB97M-V missed three of our five marks. Its reaction enthalpies are off by 7 kJ/mol on average (8%) in 27 cases with no transition metal, which passed, and by 20 (24%) in 14 with one, which missed. Its 16 rates of abstraction are off threefold on average, which passed. Its 12 other rates are off twentyfold, and their changes between like cases by 106%, which missed. The worst are its only two of transition metals: Ti(NMe2)4 with NH3 is ten million times too slow, for no known reason, and Fe(CO)4 with H2, which changes spin, 20,000 times too fast. Its 20 activation energies are off by 7 kJ/mol (42%), which missed. In that order CCSD(T), which lacks that Ti case, is off by 6%, 16%, elevenfold, eightfold and 21%. Four more cases have no calculated rate. Nearly all the rates are of silanes and germanes, and none is of Mo, W, Ru, Rh or Ir, nor of an exchange between centres, a silylation, an addition to an oxo or a transfer of O.", "In 47 random cases with a rate, most of them small, a separate search from other random starts gave one over ten times higher in 1 (2%), by 300,000 times, and over ten times lower in 2.", "DFT refines only the potential's lowest saddle for a stage, unless that fails. "], "molecules": {"Cu(iPr-amd)": {"spin": "singlet", "reacting_bonds": ["Cu–N 2.02 Å, order 0.49; summed over that group's 2 donor atoms, 0.97"], "charges_e": ["Cu +0.36"], "dipole_D": 0.46, "symmetry_number": 2}, "AlH3": {"spin": "singlet", "reacting_bonds": ["Al–H 1.59 Å, order 0.95"], "charges_e": ["Al +0.49"], "dipole_D": 0.0, "symmetry_number": 6}, "CuH": {"spin": "singlet", "reacting_bonds": ["Cu–H 1.49 Å, order 1.02"], "charges_e": ["Cu +0.20"], "dipole_D": 3.02, "symmetry_number": 1}, "AlH2(iPr-amd)": {"spin": "singlet", "reacting_bonds": ["Al–N 1.93 Å, order 0.67; summed over that group's 2 donor atoms, 1.34"], "charges_e": ["Al +0.36"], "dipole_D": 4.57, "symmetry_number": 2}}, "reaction_enthalpy_at_298_K_kJ_mol": {"ωB97M-V": -150.1, "PW6B95-D3(BJ)": -151.8, "PBE0-D3(BJ)": -153.6, "r²SCAN-D4": -154.9, "range": "4.8 kJ/mol, 3% of their mean size", "signs": "agree"}, "of_which_zero_point_kJ_mol": 3.9, "reaction_entropy_at_298_K_J_mol_K": -11.4, "ωB97M-V_reaction_free_energy_at_1_bar_kJ_mol": {"100 °C": -145.9, "200 °C": -144.9, "300 °C": -143.9, "400 °C": -143.0}, "paths": [{"whole_spin": "singlet", "tries": 88, "path": "The lowest found. A lower one may exist.", "stages": [{"no_barrier": "On the potential the free reactants can fall together into an intermediate with both the old and the new bonds with no barrier. ωB97X-D3(BJ) single points at 20 places on that approach, from +4 to -311 kJ/mol over those molecules in their lowest spins, show none over 4 kJ/mol, though one between two of them wouldn't show, and that functional and basis tend to bind more than ωB97M-V does."}, {"no_barrier": "On the potential the free products can fall together into an intermediate with both the old and the new bonds with no barrier. ωB97X-D3(BJ) single points at 15 places on that approach, from +3 to -155 kJ/mol over those molecules in their lowest spins, show none over 4 kJ/mol, though one between two of them wouldn't show, and that functional and basis tend to bind more than ωB97M-V does."}], "lowest_complexes_found": [{"what": "an intermediate with both the old and the new bonds", "enthalpy_over_the_free_reactants_at_298_K_kJ_mol": {"ωB97M-V": -271.5, "PW6B95-D3(BJ)": -275.2, "PBE0-D3(BJ)": -281.2, "r²SCAN-D4": -299.1, "range": "27.6 kJ/mol, 10% of their mean size", "signs": "agree"}, "entropy_at_298_K_J_mol_K": -172.7, "parting": ["Cu–N 1.90 Å, order 0.57", "Al–H 1.86 Å, order 0.34"], "forming": ["Cu–H 1.55 Å, order 0.59", "Al–N 1.96 Å, order 0.68"], "other_bonds_between_the_two": ["Cu–Al 2.41 Å, order 0.44"], "charge_on_the_first_reactants_atoms_e": 0.27}, {"what": "the products' complex", "enthalpy_over_the_free_reactants_at_298_K_kJ_mol": {"ωB97M-V": -273.0, "PW6B95-D3(BJ)": -276.1, "PBE0-D3(BJ)": -283.1, "r²SCAN-D4": -303.5, "range": "30.5 kJ/mol, 11% of their mean size", "signs": "agree"}, "entropy_at_298_K_J_mol_K": -148.9, "parting": ["Cu–N 3.28 Å, order 0.00", "Al–H 3.78 Å, order 0.00"], "forming": ["Cu–H 1.53 Å, order 0.92", "Al–N 1.90 Å, order 0.72; summed over that group's 2 donor atoms, 1.42"], "other_bonds_between_the_two": ["Cu–Al 2.51 Å, order 0.36", "Cu–H 1.61 Å, order 0.35", "C–Al 2.33 Å, order 0.13"], "charge_on_the_first_reactants_atoms_e": 0.21}]}], "rates": {"no_saddle": "The methods enter only by the reaction's free energy, so their agreement says nothing of the rate's error.", "°C": [100, 200, 300, 400], "log10_rate_constant_cm3_per_molecule_and_s": {"hard spheres": [-9.4, -9.3, -9.3, -9.2]}, "ωB97M-V_log10_chance_per_collision": [0.0, 0.0, 0.0, 0.0], "ωB97M-V_limited_at_300_°C_by": "the reactants' meeting, so this is only a ceiling, and the need to line up can make the real rate far lower"}, "doubts": ["Some of these results are doubtful; see the notes after them."], "notes_on_the_results": {"doubts": ["At 100 °C and 1 bar a complex's free energy in ωB97M-V is 71 kJ/mol under both the free reactants' and the products'. So once collisions have cooled it the pair can be held there, and the products may come far more slowly than this rate, which counts only free reactants."]}, "run_times": ["search over shapes, conformers and spins, with the learned potential OrbMol-v2, 2 runs (28 to 30 atoms): 82 to 116 s each on 16 vCPUs (AMD EPYC, Intel Xeon).", "ωB97X-D3(BJ) relaxations and vibrations, and single points in four functionals, in PySCF, 3 runs (2 to 30 atoms): 14 to 2,602 s each on 16 vCPUs (AMD EPYC).", "search over shapes, conformers and spins, with the learned potential OrbMol-v2, 2 runs (2 to 4 atoms): 10 to 13 s each on 4 vCPUs (AMD EPYC, Intel Xeon).", "ωB97X-D3(BJ) relaxations and vibrations, and single points in four functionals, in PySCF (4 atoms): 15 s on 4 vCPUs (AMD EPYC).", "search for a reaction's path, with the learned potential OrbMol-v2 (32 atoms): 1,332 s on 16 vCPUs (AMD EPYC).", "ωB97X-D3(BJ) single points along a path, in PySCF, 2 runs (32 atoms): 934 to 1,595 s each on 16 vCPUs (AMD EPYC).", "ωB97X-D3(BJ) relaxation of a complex, its vibrations, and single points in four functionals, in PySCF, 2 runs (32 atoms): 3,463 to 3,748 s each on 16 vCPUs (AMD EPYC, Intel Xeon)."]}